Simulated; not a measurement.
{"material": "P4₂/mnm TiO₂(100) on P4₁2₁2 MgAs₄(101)", "family": "junctions of semiconductors and insulators", "design": {"substrate": "MgAs4", "film": "TiO2", "fit": 1}, "method": "One abrupt interface between two stoichiometric slabs in vacuum, at 0 K, with the film strained to the substrate. Indices are on the axes of each space group's standard setting. Each crystal was relaxed beforehand in r²SCAN+rVV10 in VASP. The learned potential PET-MAD ranked its faces and endings, and with D3 chose the arrangement, and but for magnetic metals and some other magnets set the film's thinning and inner displacements and each slab's far face, which DFT holds as they are. r²SCAN+rVV10 in our DFT code (PAW, 480 eV, dipole correction) relaxed up to 6 Å on each side of the interface, and the same atoms of each slab alone, for up to three pairs of endings. The values are those of the pair with the highest work of separation less the cost of its two cuts, which is the potential's less what the bare slabs gain in DFT. Band edges are those of the unstrained bulk crystals in HSE06, plus any spin–orbit shift from r²SCAN in VASP, lined up by the atoms' potentials in each slab's middle, and followed to the interface along any field there.", "check_against_measurements": {"summary": "The valence offsets were compared with published measurements on 103 pairs, whatever face was measured, and the conduction offsets on 40, many of them derived from measured gaps. They were 0.91 and 0.93 eV off (root mean square). Half of the valence offsets were within 0.38 eV, but 19 missed by over 1 eV, and the worst by 3.9 eV. Sorted afterwards, those with a face that is said to be made neutral by a partly filled plane, or with a warning of a field, did no better than predicting no change, and those with a gap of over 6 eV were about 1.2 eV off. The work and the dipole are unchecked. About a fifth of the library was added after this comparison: most of its magnets, ordered alloys and semimetals, every crystal of over 24 atoms, and those with Pr, Nd or a noble gas.", "properties": {"valence offset": {"bar": "missed, with a mean error in a change of 0.92 eV, against a bar of 0.35 and 1.76 for predicting no change", "least_change_taken_as_resolved": "0.95 eV"}, "conduction offset": {"bar": "missed, with a mean error in a change of 0.70 eV, against a bar of 0.35 and 1.42 for predicting no change", "least_change_taken_as_resolved": "0.95 eV"}}}, "warnings": ["Nothing tests how far the two crystals would react in time, or whether this interface could be grown. Other faces, endings or oxygen contents can give very different values."], "caution": "Some of these results are doubtful; see the notes after them.", "substrate": {"formula": "MgAs4", "space_group": "P4_12_12", "lattice_lengths_A": [5.401, 5.401, 15.846], "face": "(101)", "cells_in_the_ending": 1, "outer_planes_before_relaxing": "Mg, As at 0.4 Å, Mg at 1.3 Å, As at 1.6 Å (the cut goes through a plane of MgAs₂, and leaves it partly filled, with As)", "on_the_relaxed_bare_face": "each element's outermost atom lies at a depth of 0.0 Å for As and 0.8 Å for Mg", "hse06_gap_eV": 1.4, "r2scan_rvv10_gap_without_spin_orbit_coupling_eV": 1.08, "spin_orbit_coupling_included": true, "bare_ionisation_energy_eV": 5.18, "bare_electron_affinity_eV": 3.78}, "film": {"formula": "TiO2", "space_group": "P4_2/mnm", "lattice_lengths_A": [4.587, 4.587, 2.957], "face": "(100)", "cells_in_the_ending": 1, "outer_planes_before_relaxing": "O, Ti at 0.9 Å, O at 1.8 Å, O at 2.3 Å", "on_the_relaxed_bare_face": "each element's outermost atom lies at a depth of 0.0 Å for O and 1.0 Å for Ti", "note": "The lattice lengths are the unstrained crystal's, and the bare levels the strained film's.", "hse06_gap_eV": 3.37, "r2scan_rvv10_gap_without_spin_orbit_coupling_eV": 2.21, "spin_orbit_coupling_included": false, "bare_ionisation_energy_eV": 8.48, "bare_electron_affinity_eV": 5.1}, "fit": "7 cells of TiO₂(100) on 1 of MgAs₄(101), with [01-1] along [010], in 90.4 Å² and 268 atoms; the film is strained by −0.8% and −4.0% in the plane and +2.8% along its normal", "values": {"valence_offset_eV": -2.27, "conduction_offset_eV": -0.3, "work_of_separation_J_per_m2": 0.63, "shortest_distance_across_A": 1.96, "interface_dipole_eV": 1.02, "alignment": "staggered (type II), with the lower conduction edge in TiO₂ and the higher valence edge in MgAs₄"}, "standard_errors": {"work_of_separation_J_per_m2": 0.02, "valence_offset_eV": 0.07, "conduction_offset_eV": 0.07, "interface_dipole_eV": 0.1, "shortest_distance_across_A": 0.03}, "definitions": {"valence_offset_eV": "The film's valence edge less the substrate's.", "conduction_offset_eV": "The film's conduction edge less the substrate's.", "work_of_separation_J_per_m2": "The energy to part the interface into two relaxed slabs, with the film still strained.", "shortest_distance_across_A": "The shortest distance between an atom of the substrate and one of the film.", "interface_dipole_eV": "How far joining raises the film's levels against the substrate's, from where a common vacuum level puts them.", "standard_errors": "Rough allowances for tied endings, a field in a slab, charge in r²SCAN's bands or a semimetal's gap on the k-mesh. They aren't statistical, and leave out the method's own error."}, "search": ["the learned potential PET-MAD, with D3's dispersion, relaxed 96 placings of 3 pairs of endings, and has a work of separation of 0.79 J/m² for this one", "MgAs₄ ends, before relaxing and in one cell of its face, in Mg, As at 0.4 Å, Mg at 1.3 Å, As at 1.6 Å (the cut goes through a plane of MgAs₂, and leaves it partly filled, with As)", "TiO₂ ends, before relaxing and in one cell of its face, in O, Ti at 0.9 Å, O at 1.8 Å, O at 2.3 Å"], "other_endings": ["in the same DFT with MgAs₄ ending in As, Mg at 0.9 Å, MgAs at 1.3 Å, As₂ at 1.7 Å (the cut goes through a plane of MgAs₂, and leaves it partly filled, with As), which ranks 0.01 J/m² behind: valence offset −2.42 eV, conduction offset −0.44 eV, dipole +1.22 eV and work of separation 0.68 J/m², with a bare ionisation energy of 4.84 eV for MgAs₄ and O–Mg nearest across (its joined cell's furthest atom, of As, moved 1.41 Å; less sure, for a field in a slab, next to no gap in the joined cell, a rearranged joined cell and a rearranged bare slab)", "in the same DFT with MgAs₄ ending in Mg, As₂ at 1.0 Å, MgAs₂ at 1.4 Å, As₂ at 2.3 Å, which ranks 0.04 J/m² behind: valence offset −2.23 eV, conduction offset −0.26 eV, dipole +1.20 eV and work of separation 0.62 J/m², with a bare ionisation energy of 5.04 eV for MgAs₄ and O–As nearest across (its joined cell's furthest atom, of As, moved 0.87 Å; less sure, for a field in a slab and next to no gap in the joined cell)", "another pair of endings ties with the first, in this ranking or in the potential's alone, so its values could have come first"], "bonding": "shortest distance across 1.96 Å (O–Mg, the film's atom first); contacts within 1.17 times their covalent radii and 0.7 Å of both atoms' shortest: O–Mg 3.3 per nm² at 1.96–2.01 Å", "structure": {"cell_A": [[5.401, 0.0, 0.0], [0.0, 16.741, 0.0], [0.0, 0.0, 60.48]], "symbols": "Mg As Mg As As As As As As As As As As As As As Mg As As Mg Mg As As Mg As As As As As As As As As As As As Mg As As Mg Mg As As Mg As As As As As As As As As As As As Mg As As Mg Mg As As Mg As As As As As As As As As As As As Mg As As Mg Mg As As Mg As As As As As As As As As As As As As Mg As Mg O Ti O O Ti O O Ti O O Ti O O Ti O O Ti O O Ti O O Ti O O Ti O O Ti O O Ti O O Ti O O Ti O O Ti O O Ti O O Ti O O Ti O O Ti O O Ti O O Ti O O Ti O O Ti O O Ti O O Ti O O Ti O O Ti O O Ti O O Ti O O Ti O O Ti O O Ti O O Ti O O Ti O O Ti O O Ti O O Ti O O Ti O O Ti O O Ti O O Ti O O Ti O O Ti O O Ti O O Ti O O Ti O O Ti O O Ti O O Ti O O Ti O O Ti O O Ti O O Ti O O Ti O O Ti O O Ti O O Ti O", "substrate_atoms": 100, "positions_from_the_learned_potential_A": [[4.22, 9.07, 7.67], [2.73, 11.04, 6.94], [3.66, 12.96, 8.51], [1.2, 9.94, 8.4], [4.88, 15.35, 8.81], [3.24, 6.93, 8.84], [3.12, 0.17, 9.43], [5.34, 11.44, 9.83], [1.7, 12.97, 10.34], [2.4, 8.73, 10.24], [5.09, 6.1, 10.21], [4.49, 1.96, 10.37], [2.69, 3.37, 10.75], [0.29, 14.82, 11.03], [0.56, 7.89, 11.59], [2.11, 16.32, 11.59], [4.35, 10.05, 11.89], [3.65, 5.18, 12.02], [2.85, 12.34, 12.36], [1.02, 1.91, 12.39], [3.73, 14.78, 13.14], [0.12, 4.32, 13.29], [0.95, 11.47, 13.52], [1.63, 6.55, 13.69], [4.86, 0.36, 13.94], [3.24, 8.73, 13.94], [3.06, 1.87, 14.56], [5.28, 13.22, 14.83], [1.75, 14.67, 15.28], [2.34, 10.5, 15.32], [5.04, 7.9, 15.35], [4.45, 3.73, 15.39], [2.58, 5.19, 15.85], [0.36, 16.54, 16.12], [0.54, 9.68, 16.73], [2.16, 1.31, 16.73], [4.33, 11.86, 16.98], [3.65, 6.94, 17.15], [2.82, 14.09, 17.38], [1.07, 3.67, 17.52], [3.77, 16.48, 18.26], [0.12, 6.06, 18.4], [0.95, 13.21, 18.63], [1.63, 8.29, 18.8], [4.86, 2.1, 19.05], [3.24, 10.47, 19.05], [3.06, 3.61, 19.67], [5.28, 14.96, 19.94], [1.75, 16.42, 20.39], [2.34, 12.24, 20.43], [5.04, 9.65, 20.46], [4.45, 5.48, 20.5], [2.58, 6.93, 20.96], [0.36, 1.54, 21.23], [0.54, 11.42, 21.84], [2.16, 3.05, 21.84], [4.33, 13.6, 22.1], [3.65, 8.68, 22.26], [2.82, 15.83, 22.49], [1.07, 5.41, 22.63], [3.77, 1.48, 23.37], [0.12, 7.81, 23.51], [0.95, 14.95, 23.74], [1.63, 10.03, 23.91], [4.86, 3.84, 24.16], [3.24, 12.21, 24.16], [3.06, 5.36, 24.78], [5.28, 16.7, 25.05], [1.75, 1.42, 25.5], [2.34, 13.99, 25.54], [5.04, 11.39, 25.58], [4.45, 7.22, 25.62], [2.58, 8.68, 26.07], [0.36, 3.28, 26.34], [0.54, 13.16, 26.95], [2.16, 4.79, 26.95], [4.33, 15.34, 27.21], [3.65, 10.43, 27.38], [2.85, 0.82, 27.56], [0.99, 7.14, 27.78], [3.74, 3.23, 28.47], [0.06, 9.55, 28.77], [1.0, 16.68, 28.83], [1.7, 11.85, 28.89], [4.78, 5.56, 29.32], [3.31, 14.01, 29.26], [2.88, 7.02, 29.84], [5.37, 1.7, 30.11], [1.75, 3.15, 30.43], [2.49, 15.83, 30.63], [5.29, 13.25, 30.42], [4.24, 8.78, 30.78], [2.75, 10.72, 31.08], [0.37, 4.85, 31.47], [0.61, 14.97, 31.92], [2.18, 6.39, 32.06], [4.41, 12.03, 32.3], [0.57, 8.22, 33.03], [1.08, 10.81, 32.95], [1.7, 13.4, 33.7], [3.19, 7.76, 53.54], [4.4, 6.86, 52.53], [4.65, 8.69, 51.77], [3.4, 6.25, 51.1], [1.73, 6.88, 50.26], [0.24, 7.61, 49.36], [2.94, 7.61, 48.78], [4.45, 6.89, 47.87], [4.45, 8.57, 46.96], [3.29, 6.18, 46.43], [1.75, 6.89, 45.52], [0.22, 7.6, 44.61], [2.92, 7.6, 44.07], [4.45, 6.89, 43.16], [4.45, 8.57, 42.25], [3.29, 6.18, 41.72], [1.75, 6.89, 40.8], [0.24, 7.62, 39.85], [2.94, 7.62, 39.28], [4.46, 6.89, 38.44], [4.57, 8.65, 37.52], [3.48, 6.31, 36.85], [1.75, 6.85, 36.15], [0.58, 7.86, 34.97], [4.73, 5.37, 53.54], [0.54, 4.47, 52.53], [0.79, 6.29, 51.77], [4.94, 3.86, 51.1], [3.27, 4.49, 50.26], [1.78, 5.22, 49.36], [4.48, 5.22, 48.78], [0.6, 4.5, 47.87], [0.59, 6.18, 46.96], [4.84, 3.79, 46.43], [3.3, 4.5, 45.52], [1.76, 5.21, 44.61], [4.46, 5.21, 44.07], [0.6, 4.5, 43.16], [0.59, 6.18, 42.25], [4.84, 3.79, 41.72], [3.3, 4.5, 40.8], [1.79, 5.23, 39.86], [4.48, 5.22, 39.28], [0.59, 4.49, 38.41], [0.7, 6.26, 37.51], [5.03, 3.9, 36.88], [3.26, 4.46, 36.12], [2.0, 5.37, 35.11], [0.87, 2.98, 53.54], [2.08, 2.08, 52.53], [2.34, 3.9, 51.77], [1.09, 1.47, 51.1], [4.82, 2.1, 50.26], [3.32, 2.82, 49.36], [0.62, 2.82, 48.78], [2.14, 2.11, 47.87], [2.13, 3.79, 46.96], [0.98, 1.4, 46.43], [4.84, 2.11, 45.52], [3.3, 2.82, 44.61], [0.6, 2.82, 44.07], [2.14, 2.11, 43.16], [2.13, 3.79, 42.25], [0.98, 1.4, 41.72], [4.84, 2.11, 40.8], [3.33, 2.82, 39.86], [0.62, 2.82, 39.28], [2.13, 2.11, 38.41], [2.24, 3.85, 37.53], [1.18, 1.47, 36.87], [4.81, 2.07, 36.12], [3.61, 2.98, 35.09], [3.96, 14.94, 53.54], [5.17, 14.03, 52.53], [0.02, 15.86, 51.77], [4.17, 13.42, 51.1], [2.5, 14.06, 50.26], [1.01, 14.78, 49.36], [3.71, 14.78, 48.78], [5.23, 14.07, 47.87], [5.22, 15.74, 46.96], [4.07, 13.36, 46.43], [2.52, 14.07, 45.52], [0.99, 14.78, 44.61], [3.69, 14.78, 44.07], [5.23, 14.07, 43.16], [5.22, 15.74, 42.25], [4.07, 13.36, 41.72], [2.52, 14.07, 40.8], [1.0, 14.78, 39.88], [3.69, 14.78, 39.27], [5.24, 14.09, 38.49], [5.34, 15.8, 37.53], [4.35, 13.44, 36.9], [2.64, 14.13, 36.41], [1.39, 14.84, 35.13], [2.42, 0.59, 53.54], [3.63, 16.42, 52.53], [3.88, 1.51, 51.77], [2.63, 15.82, 51.1], [0.96, 16.45, 50.26], [4.87, 0.43, 49.36], [2.17, 0.43, 48.78], [3.68, 16.46, 47.87], [3.68, 1.39, 46.96], [2.52, 15.75, 46.43], [0.98, 16.46, 45.52], [4.85, 0.43, 44.61], [2.14, 0.43, 44.07], [3.68, 16.46, 43.16], [3.68, 1.39, 42.25], [2.52, 15.75, 41.72], [0.98, 16.46, 40.8], [4.88, 0.43, 39.86], [2.18, 0.43, 39.29], [3.72, 16.51, 38.47], [3.8, 1.48, 37.54], [2.74, 15.92, 36.88], [0.93, 16.41, 36.11], [5.14, 0.55, 35.09], [0.1, 12.54, 53.54], [1.31, 11.64, 52.53], [1.57, 13.47, 51.77], [0.32, 11.03, 51.1], [4.05, 11.67, 50.26], [2.55, 12.39, 49.36], [5.25, 12.39, 48.78], [1.37, 11.68, 47.87], [1.36, 13.35, 46.96], [0.21, 10.96, 46.43], [4.07, 11.68, 45.52], [2.53, 12.39, 44.61], [5.23, 12.38, 44.07], [1.37, 11.68, 43.16], [1.36, 13.35, 42.25], [0.21, 10.96, 41.72], [4.07, 11.68, 40.8], [2.55, 12.39, 39.87], [5.25, 12.39, 39.3], [1.36, 11.67, 38.47], [1.52, 13.44, 37.63], [0.4, 11.1, 36.85], [4.02, 11.63, 36.13], [2.86, 12.69, 35.12], [1.65, 10.15, 53.54], [2.86, 9.25, 52.53], [3.11, 11.08, 51.77], [1.86, 8.64, 51.1], [0.19, 9.27, 50.26], [4.09, 10.0, 49.36], [1.39, 10.0, 48.78], [2.91, 9.28, 47.87], [2.91, 10.96, 46.96], [1.75, 8.57, 46.43], [0.21, 9.29, 45.52], [4.08, 10.0, 44.61], [1.37, 9.99, 44.07], [2.91, 9.28, 43.16], [2.91, 10.96, 42.25], [1.75, 8.57, 41.72], [0.21, 9.29, 40.8], [4.1, 10.01, 39.85], [1.4, 10.0, 39.29], [2.92, 9.28, 38.43], [3.01, 11.05, 37.52], [1.94, 8.7, 36.88], [0.2, 9.3, 36.18], [4.33, 10.14, 35.1]], "relaxed_positions_A": [[4.22, 9.07, 7.67], [2.73, 11.04, 6.94], [3.66, 12.96, 8.51], [1.2, 9.94, 8.4], [4.88, 15.35, 8.81], [3.24, 6.93, 8.84], [3.12, 0.17, 9.43], [5.34, 11.44, 9.83], [1.7, 12.97, 10.34], [2.4, 8.73, 10.24], [5.09, 6.1, 10.21], [4.49, 1.96, 10.37], [2.69, 3.37, 10.75], [0.29, 14.82, 11.03], [0.56, 7.89, 11.59], [2.11, 16.32, 11.59], [4.35, 10.05, 11.89], [3.65, 5.18, 12.02], [2.85, 12.34, 12.36], [1.02, 1.91, 12.39], [3.73, 14.78, 13.14], [0.12, 4.32, 13.29], [0.95, 11.47, 13.52], [1.63, 6.55, 13.69], [4.86, 0.36, 13.94], [3.24, 8.73, 13.94], [3.06, 1.87, 14.56], [5.28, 13.22, 14.83], [1.75, 14.67, 15.28], [2.34, 10.5, 15.32], [5.04, 7.9, 15.35], [4.45, 3.73, 15.39], [2.58, 5.19, 15.85], [0.36, 16.54, 16.12], [0.54, 9.68, 16.73], [2.16, 1.31, 16.73], [4.33, 11.86, 16.98], [3.65, 6.94, 17.15], [2.82, 14.09, 17.38], [1.07, 3.67, 17.52], [3.77, 16.48, 18.26], [0.12, 6.06, 18.4], [0.95, 13.21, 18.63], [1.63, 8.29, 18.8], [4.86, 2.1, 19.05], [3.24, 10.47, 19.05], [3.06, 3.61, 19.67], [5.28, 14.96, 19.94], [1.75, 16.42, 20.39], [2.34, 12.24, 20.43], [5.04, 9.65, 20.46], [4.45, 5.48, 20.5], [2.58, 6.93, 20.96], [0.36, 1.54, 21.23], [0.54, 11.42, 21.84], [2.16, 3.05, 21.84], [4.33, 13.6, 22.1], [3.65, 8.68, 22.26], [2.82, 15.83, 22.49], [1.07, 5.41, 22.63], [3.77, 1.48, 23.37], [0.12, 7.81, 23.51], [0.95, 14.95, 23.74], [1.63, 10.03, 23.91], [4.86, 3.84, 24.16], [3.24, 12.21, 24.16], [3.06, 5.36, 24.78], [5.28, 16.7, 25.05], [1.75, 1.42, 25.5], [2.34, 13.99, 25.54], [5.04, 11.39, 25.58], [4.45, 7.22, 25.62], [2.58, 8.68, 26.07], [0.36, 3.28, 26.34], [0.54, 13.16, 26.95], [2.16, 4.79, 26.95], [4.33, 15.34, 27.21], [3.65, 10.43, 27.38], [2.86, 0.84, 27.6], [0.98, 7.13, 27.77], [3.79, 3.23, 28.48], [0.06, 9.53, 28.78], [1.03, 16.63, 28.86], [1.71, 11.83, 28.9], [4.78, 5.56, 29.37], [3.32, 13.98, 29.29], [2.84, 6.99, 29.92], [5.33, 1.53, 30.32], [1.53, 3.18, 30.2], [2.51, 15.82, 30.66], [5.33, 13.27, 30.43], [4.24, 8.78, 30.79], [2.77, 10.73, 31.11], [0.3, 4.83, 31.53], [0.59, 15.02, 31.94], [2.21, 6.28, 32.13], [4.51, 11.99, 32.32], [0.55, 8.13, 33.01], [1.14, 10.74, 32.97], [1.63, 13.41, 33.73], [3.19, 7.77, 53.52], [4.4, 6.86, 52.51], [4.65, 8.69, 51.75], [3.4, 6.26, 51.08], [1.73, 6.89, 50.24], [0.23, 7.61, 49.34], [2.93, 7.61, 48.76], [4.45, 6.9, 47.85], [4.45, 8.57, 46.94], [3.29, 6.19, 46.41], [1.75, 6.9, 45.5], [0.22, 7.61, 44.59], [2.91, 7.61, 44.05], [4.45, 6.9, 43.14], [4.45, 8.57, 42.23], [3.29, 6.19, 41.7], [1.75, 6.9, 40.78], [0.2, 7.6, 39.87], [2.9, 7.6, 39.28], [4.45, 6.89, 38.42], [4.57, 8.66, 37.52], [3.47, 6.32, 36.83], [1.74, 6.85, 36.14], [0.56, 7.85, 34.96], [4.73, 5.38, 53.52], [0.54, 4.47, 52.51], [0.79, 6.3, 51.75], [4.94, 3.86, 51.08], [3.27, 4.5, 50.24], [1.78, 5.22, 49.34], [4.48, 5.22, 48.76], [0.59, 4.51, 47.85], [0.59, 6.18, 46.94], [4.83, 3.8, 46.41], [3.29, 4.51, 45.5], [1.76, 5.22, 44.59], [4.46, 5.22, 44.05], [0.59, 4.51, 43.14], [0.59, 6.18, 42.23], [4.83, 3.8, 41.7], [3.29, 4.51, 40.78], [1.75, 5.21, 39.87], [4.44, 5.21, 39.28], [0.58, 4.49, 38.4], [0.69, 6.27, 37.51], [5.02, 3.9, 36.86], [3.24, 4.46, 36.1], [1.98, 5.37, 35.11], [0.87, 2.98, 53.52], [2.08, 2.08, 52.51], [2.33, 3.91, 51.75], [1.08, 1.47, 51.08], [4.81, 2.1, 50.24], [3.32, 2.83, 49.34], [0.62, 2.83, 48.76], [2.14, 2.12, 47.85], [2.13, 3.79, 46.94], [0.98, 1.4, 46.41], [4.84, 2.12, 45.5], [3.3, 2.83, 44.59], [0.6, 2.82, 44.05], [2.14, 2.12, 43.14], [2.13, 3.79, 42.23], [0.98, 1.4, 41.7], [4.84, 2.12, 40.78], [3.3, 2.81, 39.88], [0.58, 2.8, 39.28], [2.12, 2.11, 38.4], [2.24, 3.86, 37.52], [1.17, 1.49, 36.85], [4.79, 2.08, 36.1], [3.58, 2.98, 35.07], [3.96, 14.94, 53.52], [5.17, 14.04, 52.51], [0.02, 15.87, 51.75], [4.17, 13.43, 51.08], [2.5, 14.06, 50.24], [1.01, 14.79, 49.34], [3.71, 14.79, 48.76], [5.22, 14.07, 47.85], [5.22, 15.75, 46.94], [4.06, 13.36, 46.41], [2.52, 14.07, 45.5], [0.99, 14.79, 44.59], [3.68, 14.78, 44.05], [5.22, 14.07, 43.14], [5.22, 15.75, 42.23], [4.06, 13.36, 41.7], [2.52, 14.07, 40.78], [0.96, 14.77, 39.9], [3.64, 14.77, 39.27], [5.23, 14.09, 38.48], [5.34, 15.82, 37.53], [4.33, 13.45, 36.89], [2.62, 14.13, 36.39], [1.36, 14.84, 35.13], [2.41, 0.59, 53.52], [3.62, 16.43, 52.51], [3.88, 1.52, 51.75], [2.63, 15.82, 51.08], [0.96, 16.45, 50.24], [4.86, 0.44, 49.34], [2.16, 0.44, 48.76], [3.68, 16.46, 47.85], [3.67, 1.4, 46.94], [2.52, 15.75, 46.41], [0.98, 16.47, 45.5], [4.84, 0.44, 44.59], [2.14, 0.43, 44.05], [3.68, 16.46, 43.14], [3.67, 1.4, 42.23], [2.52, 15.75, 41.7], [0.98, 16.47, 40.78], [4.84, 0.42, 39.88], [2.13, 0.41, 39.29], [3.71, 16.51, 38.45], [3.8, 1.49, 37.53], [2.74, 15.93, 36.86], [0.92, 16.43, 36.1], [5.12, 0.55, 35.08], [0.1, 12.55, 53.52], [1.31, 11.65, 52.51], [1.56, 13.48, 51.75], [0.31, 11.04, 51.08], [4.04, 11.67, 50.24], [2.55, 12.4, 49.34], [5.25, 12.4, 48.76], [1.37, 11.68, 47.85], [1.36, 13.36, 46.94], [0.21, 10.97, 46.41], [4.07, 11.68, 45.5], [2.53, 12.39, 44.59], [5.23, 12.39, 44.05], [1.37, 11.68, 43.14], [1.36, 13.36, 42.23], [0.21, 10.97, 41.7], [4.07, 11.68, 40.78], [2.51, 12.37, 39.89], [5.2, 12.37, 39.29], [1.36, 11.67, 38.45], [1.51, 13.45, 37.62], [0.38, 11.11, 36.82], [4.01, 11.63, 36.11], [2.84, 12.7, 35.1], [1.64, 10.16, 53.52], [2.85, 9.26, 52.51], [3.11, 11.08, 51.75], [1.86, 8.65, 51.08], [0.18, 9.28, 50.24], [4.09, 10.01, 49.34], [1.39, 10.01, 48.76], [2.91, 9.29, 47.85], [2.9, 10.97, 46.94], [1.75, 8.58, 46.41], [0.21, 9.29, 45.5], [4.07, 10.0, 44.59], [1.37, 10.0, 44.05], [2.91, 9.29, 43.14], [2.9, 10.97, 42.23], [1.75, 8.58, 41.7], [0.21, 9.29, 40.78], [4.06, 9.99, 39.87], [1.35, 9.98, 39.28], [2.91, 9.28, 38.42], [3.0, 11.05, 37.52], [1.92, 8.7, 36.86], [0.18, 9.3, 36.15], [4.28, 10.13, 35.1]], "largest_force_eV_per_A": 0.069}, "notes_on_the_results": {"warnings": ["The slab of MgAs₄ carries a field, by which its levels are put 0.21 eV lower at the interface than in its middle. The values are less sure for that.", "Alone, the slab of MgAs₄ has states deep in its gap, as a face that isn't fully reconstructed does. Its bare levels, the dipole and the work may therefore be far from a real surface's, and so may the line-up where the crystals hardly bond.", "The slab of TiO₂ carries a field, by which its levels are put 0.19 eV lower at the interface than in its middle. The values are less sure for that.", "In the slab of TiO₂, the elements' potentials have shifted from the bulk's by amounts that differ by 0.31 eV, and their mean places its edges.", "The joined cell has next to no gap in r²SCAN, so the offsets depend on how the states there are filled.", "The joined cell has rearranged, moving an atom of As in MgAs₄ by 1.4 Å, and another search could end elsewhere."]}, "run_times": ["structure search with the learned potential PET-MAD and D3 (268 atoms): 1,010 s on 16 vCPUs (AMD EPYC).", "r²SCAN+rVV10 potentials and edges of a bulk crystal in our DFT code, 2 runs (6 to 20 atoms): 4 to 9 s each on 16 vCPUs (AMD EPYC).", "HSE06 band edges of a bulk crystal in our DFT code, 2 runs (6 to 20 atoms): 6 to 27 s each on 16 vCPUs (AMD EPYC).", "r²SCAN+rVV10 relaxation of a slab in our DFT code, 9 runs (100 to 268 atoms): 190 to 4,353 s each on 16 vCPUs (AMD EPYC, Intel Xeon).", "r²SCAN+rVV10 single point of a slab in our DFT code, 7 runs (100 to 268 atoms): 148 to 881 s each on 16 vCPUs (AMD EPYC, Intel Xeon)."]}